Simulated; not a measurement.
{"formula": "K2Ac2RhO7", "space_group": "R-3c", "property": "effective masses", "method": {"name": "r²SCAN without spin–orbit coupling or phonons, as the bare bands' conductivity masses, averaged over each edge's carriers at 300 K", "program": "The DFT code and BoltzTraP2 26.3.1"}, "notes": ["A carrier's mass is the harmonic mean over directions.", "The distance to the next band is the least at one k-point, among the states within 0.1 eV of the edge.", "The masses are averaged over magnetic domains.", "Spin–orbit coupling on its heavy atoms can change the masses markedly.", "The moments are held in their order, which a real crystal may have lost at 300 K. Another order, even of nearly the same energy, can halve or double a heavy mass.", "The remaining notes are on the crystal's structure and ground state.", "The magnetic orders were compared without spin–orbit coupling, which is strong on Rh, and can change which is lowest.", "r²SCAN can choose the wrong magnetic order, or give one to a crystal that really has none."], "caution": "Some of these results are doubtful; see the notes after them.", "values": {"electron_mass_mₑ": 4.8, "electron_masses_by_direction_mₑ": {"in the ab plane": 3.5, "along c": 20}, "electron_density_of_states_mass_mₑ": 8.6, "effective_density_of_conduction_states_at_300_K_per_cm3": 6.4e+20, "distance_to_the_next_conduction_band_of_its_spin_eV": 0.0, "hole_mass_mₑ": 3.6, "hole_masses_by_direction_mₑ": {"in the ab plane": 5.2, "along c": 2.2}, "hole_density_of_states_mass_mₑ": 3.8, "effective_density_of_valence_states_at_300_K_per_cm3": 1.9e+20, "distance_to_the_next_valence_band_of_its_spin_eV": 0.0}, "structure": {"cell": {"a": 5.709, "c": 39.757}, "sites": [["K", "12c", 0, 0, 0.0861], ["Rh", "6b", 0, 0, 0], ["Ac", "12c", 0, 0, 0.1914], ["O", "6a", 0, 0, 0.25], ["O", "36f", 0.0136, 0.4699, 0.194]], "relaxed_in": "r²SCAN", "starting_structure": "a guess, made by putting other elements into another crystal's structure, and relaxing or resizing it with learned potentials"}, "ground_state": {"method": "r²SCAN", "program": "dft", "energy_above_hull_meV_per_atom": 0, "magnetic_order": "antiferromagnetic"}, "notes_on_the_results": {"notes": ["The gap of these bands, 0.44 eV, is well under HSE06's, 1.22, but HSE06 can overstate the gaps of such compounds, so either may be the nearer.", "The real crystal may be a metal, without these band edges.", "The magnetic cell is twice as large as the crystal's primitive cell. That folds the bands, so the next band can be the same one, brought from another wavevector.", "The remaining notes are on the crystal's structure and ground state.", "Without a U, the gap in r²SCAN of a compound with moments on an open d shell can be several times too narrow."], "on_the_method": {"known_error": "We have no test on magnets or on bands as narrow as its electrons' and holes', whose masses depend strongly on the functional, and whose real carriers often hop as small polarons."}}, "run_times": {"this_property": ["r²SCAN single point with band energies, 7 runs (48 atoms, 72 k-points, spin-polarised): from 3.6 min (bands at 25 k-points) to 18 min (bands at 260 k-points) on 16 vCPUs (Intel Xeon), summing to 79 min.", "BoltzTraP2, band interpolation and Boltzmann transport (48 atoms, 24 bands, 430 irreducible k-points): 9 s on 4 vCPUs (AMD EPYC).", "Together these used 21 vCPU-hours."]}}